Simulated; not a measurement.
{"formula": "Mg9In4", "space_group": "I4/m", "property": "orbital make-up of the electronic states", "method": {"name": "r²SCAN, with Löwdin's projections of the states", "program": "our DFT code", "known_error": "In our tests on 61 crystals, our DFT code and VASP agreed within 0.05 eV on a centre and 1 point on a share nine times in ten, but another choice of orbitals often changes a share by 10 to 60% of itself, and typically moves a centre by 0.1 eV, or by 0.3 for an early metal's d and 0.7 for a metal's p."}, "notes": ["Our DFT code projects the states on free atoms' orbitals, made orthogonal by Löwdin's method, and our own script averages over energy, so counts and shares are approximate.", "A shell's centre is the mean energy of the middle 80% of its filled states, over all its element's atoms, and its marks are the means around their 10% and 90% points. Its count includes its share of the bonds, so a formally empty shell has one too.", "Energies are from the Fermi level, and states are counted down to −17 eV. A shell may have gaps between its marks, so its centre is a mean and needn't be a level. Weight in a distant band can pull a mark far out, and the centre too.", "Densities of states are of both spins, and are converged to about 5%, except beside narrow peaks and in dips. Those at the Fermi level are averaged over about 0.1 eV, so beside a steep edge they take in its tail.", "These states are calculated without spin–orbit coupling, which would split In 5p."], "caution": "Some of these results are doubtful; see the notes after them.", "structure": {"cell": {"a": 11.391, "c": 4.501}, "sites": [["Mg", "2a", 0, 0, 0], ["Mg", "8h", 0.0829, 0.3853, 0], ["Mg", "8h", 0.3098, 0.5509, 0], ["In", "8h", 0.1429, 0.7682, 0]], "relaxed_in": "r²SCAN", "starting_structure": "a guess, made by putting other elements into another crystal's structure, and relaxing or resizing it with learned potentials"}, "values": {"filled_shells": {"In 5s": {"electrons_per_atom": 1.6, "centre_eV": -5.53, "lower_mark_eV": -8.1, "upper_mark_eV": -1.7}, "In 5p": {"electrons_per_atom": 3.2, "centre_eV": -2.74, "lower_mark_eV": -5.9, "upper_mark_eV": -0.6}}, "states_at_the_fermi_level_per_eV_per_atom": 0.37, "mean_states_per_eV_per_atom_in_ranges_from_the_fermi_level": {"−1.5 to 0 eV": 0.37, "−0.3 to 0 eV": 0.36, "0 to 0.3 eV": 0.39, "0 to 1.5 eV": 0.4}, "shares_at_the_fermi_level_percent": {"In 5p": 39, "In 5s": 8, "the rest": 53}, "states_at_the_fermi_level_per_eV_per_atom_of_its_element": {"In 5s": 0.093, "In 5p": 0.47}}, "ground_state": {"method": "r²SCAN", "program": "our DFT code", "energy_above_hull_meV_per_atom": 21, "magnetic_order": "none"}, "notes_on_the_results": {"notes": ["Within 1.5 eV of the Fermi level the density of states, per eV and atom and averaged over about 0.1 eV, is highest (0.43) at +1.00 eV. Within 1.5 eV of the Fermi level it is lowest (0.34) at −0.70 eV.", "The rest of the states lies in shells that aren't named, such as most elements' outer s, or in no orbital, as between the atoms. At the Fermi level it is so large that the named shells are a poor description. Most metals' empty p shells aren't projected on, so their neighbours' counts and shares take in part of that weight."]}, "run_times": {"this_property": ["Our DFT code, r²SCAN single point with density of states (13 atoms, 9×9×9 k-mesh, 16×16×16 k-mesh for the density of states): 72 s on 16 vCPUs (AMD EPYC)."]}}